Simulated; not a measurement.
{"material": "I4/mmm Y₂BiO₂(103) on R-3m KYS₂(10-14)", "family": "metals on semiconductors and insulators", "design": {"substrate": "KYS2", "film": "Y2BiO2", "fit": 1}, "method": "One abrupt interface between two stoichiometric slabs in vacuum, at 0 K, with the film strained to the substrate. Indices are on the axes of each space group's standard setting. Each crystal was relaxed beforehand in r²SCAN+rVV10 in VASP. The learned potential PET-MAD ranked its faces and endings, and with D3 chose the arrangement, and but for magnetic metals and some other magnets set the film's thinning and inner displacements and each slab's far face, which DFT holds as they are. r²SCAN+rVV10 in our DFT code (PAW, 480 eV, dipole correction) relaxed up to 6 Å on each side of the interface, and the same atoms of each slab alone, for up to three pairs of endings. The values are those of the pair with the highest work of separation less the cost of its two cuts, which is the potential's less what the bare slabs gain in DFT. Band edges are those of the unstrained bulk crystals in HSE06, plus any spin–orbit shift from r²SCAN in VASP, lined up by the atoms' potentials in each slab's middle, and followed to the interface along any field there.", "check_against_measurements": {"summary": "The barriers were compared with published measurements on 249 pairs, whatever face was measured and with a pair's two barriers related by its measured gap, and were 0.45 eV off for electrons and 0.53 for holes (root mean square), with the largest misses on wide gaps. Their differences between two substrates under one metal beat predicting none, though for electrons only narrowly without the gaps of over 5 eV, but those between two metals on one substrate didn't: they were 0.44 eV off against 0.38, though 70% of those measured at 0.2 eV or more had the right sign. The works were compared with those of 62 pairs, mostly from liquid drops on ceramics or glass and then raised by 28% (the median by which the solid metals' calculated surface energies exceed their liquids' measured surface tensions), and were 0.76 J/m² too high on average, most of all on nitrides, SiC and diamond, and their differences were worse than predicting none (1.04 against 0.54 J/m²). The dipole is unchecked. Where two metals' barriers were calculated to differ by 0.65 eV or more, the measured difference was typically a third of that, so a ranking of metals is the calculation's, and may not hold in real contacts. The 25 electron barriers that were calculated at 0.6 eV or less, with 1.5 eV or more for holes, were 0.5 eV too low on average. About a fifth of the library was added after this comparison: most of its magnets, ordered alloys and semimetals, every crystal of over 24 atoms, and those with Pr, Nd or a noble gas. Eleven electron barriers with those metals, seven of them Cr's, were then 0.77 eV off, or 0.43 without Cr on BN, which was 2.2 eV too low. Three more were stopped unfinished.", "properties": {"electron barrier": {"bar": "missed, with an error in a change of substrate of 0.63 eV, against a bar of 0.40 and 1.31 for predicting no change", "least_change_taken_as_resolved": "0.65 eV"}, "hole barrier": {"bar": "missed, with an error in a change of substrate of 0.80 eV, against a bar of 0.40 and 1.71 for predicting no change", "least_change_taken_as_resolved": "0.8 eV"}}, "failed": {"a barrier's change between two metals on one substrate": "an error of 0.44 eV, against a bar of 0.40 and 0.38 for predicting no change", "work of separation": "an error in a change of 1.04 J/m², against a bar of 0.45 and 0.54 for predicting no change"}}, "known_limit": "Against measurements of liquid metals on crystals with a gap, this method's works of separation did worse than predicting no change. They are those of ideal, clean faces, and can be many times the measured ones, above all on diamond, SiC and nitrides. Our DFT code often warns that a k-mesh, which is shifted off Γ, lacks the crystal's symmetry. For 107 bulk crystals with that warning, the HSE06 gaps were within 0.1 eV of VASP's. Its effect on the slabs is untested.", "warnings": ["Nothing tests how far the two crystals would react in time, or whether this interface could be grown. Other faces, endings or oxygen contents can give very different values."], "substrate": {"formula": "KYS2", "space_group": "R-3m", "lattice_lengths_A": [4.027, 4.027, 21.817], "face": "(10-14)", "cells_in_the_ending": 1, "outer_planes_before_relaxing": "KYS, S at 0.4 Å, KYS at 3.1 Å", "on_the_relaxed_bare_face": "each element's outermost atom lies at a depth of 0.0 Å for K, 0.0 Å for S and 0.4 Å for Y", "hse06_gap_eV": 3.25, "r2scan_rvv10_gap_without_spin_orbit_coupling_eV": 2.68, "spin_orbit_coupling_included": true, "bare_ionisation_energy_eV": 5.42, "bare_electron_affinity_eV": 2.16}, "film": {"formula": "Y2BiO2", "space_group": "I4/mmm", "lattice_lengths_A": [3.855, 3.855, 13.401], "face": "(103)", "cells_in_the_ending": 1, "outer_planes_before_relaxing": "O, Y₂Bi at 0.7 Å, O at 1.5 Å, O at 2.9 Å", "on_the_relaxed_bare_face": "each element's outermost atom lies at a depth of 0.0 Å for O, 0.6 Å for Y and 0.8 Å for Bi", "note": "The lattice lengths are the unstrained crystal's, and the bare levels the strained film's.", "bare_work_function_eV": 3.6}, "fit": "2 cells of Y₂BiO₂(103) on 2 of KYS₂(10-14), with [010] along [1-210], in 69.5 Å² and 96 atoms; the film is strained by +4.5% and −2.5% in the plane and −0.9% along its normal", "values": {"electron_barrier_eV": 0.39, "hole_barrier_eV": 2.87, "work_of_separation_J_per_m2": 1.16, "shortest_distance_across_A": 2.2, "interface_dipole_eV": 1.05}, "standard_errors": {}, "definitions": {"electron_barrier_eV": "The substrate's conduction edge less the Fermi level.", "hole_barrier_eV": "The Fermi level less the substrate's valence edge.", "work_of_separation_J_per_m2": "The energy to part the interface into two relaxed slabs, with the film still strained.", "shortest_distance_across_A": "The shortest distance between an atom of the substrate and one of the film.", "interface_dipole_eV": "How far joining raises the film's levels against the substrate's, from where a common vacuum level puts them."}, "search": ["the learned potential PET-MAD, with D3's dispersion, relaxed 32 placings, and has a work of separation of 1.20 J/m² for this one", "KYS₂ ends, before relaxing and in one cell of its face, in KYS, S at 0.4 Å, KYS at 3.1 Å", "Y₂BiO₂ ends, before relaxing and in one cell of its face, in O, Y₂Bi at 0.7 Å, O at 1.5 Å, O at 2.9 Å"], "other_endings": [], "bonding": "shortest distance across 2.20 Å (O–Y, the film's atom first); contacts within 1.17 times their covalent radii and 0.7 Å of both atoms' shortest: O–Y 2.9 per nm² at 2.20 Å, Y–S 5.8 per nm² at 3.03 Å, Bi–K 2.9 per nm² at 3.45 Å", "structure": {"cell_A": [[4.027, 0.0, 0.0], [0.0, 17.263, 0.0], [0.0, 0.0, 44.8]], "symbols": "S K Y S S K Y S S K Y S S K Y S S K Y S S K Y S S K Y S S K Y S S K Y S S K Y S S K Y S S K Y S S K Y S S K Y S O Y Bi Y O O Y Bi Y O O Y Bi Y O O Y Bi Y O O Y Bi Y O O Y Bi Y O O Y Bi Y O O Y Bi Y O", "substrate_atoms": 56, "positions_from_the_learned_potential_A": [[2.02, 8.44, 7.29], [0.01, 5.95, 7.3], [4.03, 1.54, 7.68], [2.01, 3.46, 7.64], [0.0, 1.66, 10.32], [2.02, 7.83, 10.39], [2.01, 3.58, 10.39], [4.03, 5.43, 10.57], [2.01, 3.56, 13.17], [0.0, 1.12, 13.35], [0.0, 5.43, 13.35], [2.01, 7.31, 13.53], [4.03, 5.43, 16.11], [2.01, 3.0, 16.29], [2.01, 7.31, 16.29], [0.0, 0.56, 16.46], [2.01, 7.31, 19.04], [0.0, 4.87, 19.22], [0.0, 0.56, 19.22], [2.01, 2.44, 19.4], [0.07, 0.58, 22.01], [2.06, 6.78, 22.18], [2.13, 2.44, 22.13], [0.13, 4.33, 22.28], [2.32, 2.48, 24.94], [0.03, 0.05, 25.1], [0.33, 4.34, 25.01], [2.27, 6.18, 25.5], [2.02, 17.07, 7.29], [0.01, 14.58, 7.3], [4.03, 10.17, 7.68], [2.01, 12.09, 7.64], [0.0, 10.29, 10.32], [2.02, 16.46, 10.39], [2.01, 12.21, 10.39], [4.03, 14.06, 10.57], [2.01, 12.19, 13.17], [0.0, 9.75, 13.35], [0.0, 14.07, 13.35], [2.01, 15.94, 13.53], [4.03, 14.07, 16.11], [2.01, 11.63, 16.29], [2.01, 15.94, 16.29], [0.0, 9.19, 16.46], [2.01, 15.94, 19.04], [0.0, 13.51, 19.22], [0.0, 9.19, 19.22], [2.01, 11.07, 19.4], [3.95, 9.21, 22.01], [1.97, 15.41, 22.18], [1.9, 11.08, 22.13], [3.9, 12.97, 22.28], [1.71, 11.11, 24.95], [4.0, 8.68, 25.1], [3.7, 12.97, 25.01], [1.75, 14.81, 25.5], [3.02, 12.31, 37.51], [1.01, 13.09, 36.87], [3.02, 15.9, 36.67], [3.02, 10.29, 36.67], [1.01, 11.06, 36.1], [3.02, 10.02, 34.54], [1.01, 10.8, 33.86], [3.02, 13.61, 33.83], [1.01, 16.54, 33.85], [3.02, 0.09, 33.2], [1.07, 16.15, 31.69], [3.07, 16.96, 31.03], [3.1, 11.26, 30.97], [1.15, 14.08, 30.94], [3.16, 14.88, 30.27], [1.26, 13.78, 28.71], [3.26, 14.64, 28.11], [3.13, 9.06, 28.41], [1.42, 11.75, 27.87], [3.44, 12.58, 27.18], [1.01, 3.68, 37.51], [3.02, 4.46, 36.87], [1.0, 7.27, 36.67], [1.01, 1.66, 36.67], [3.02, 2.43, 36.1], [1.01, 1.39, 34.54], [3.02, 2.17, 33.86], [1.01, 4.98, 33.83], [3.02, 7.91, 33.85], [1.01, 8.72, 33.2], [2.96, 7.51, 31.69], [0.96, 8.33, 31.03], [0.92, 2.63, 30.97], [2.88, 5.45, 30.94], [0.86, 6.25, 30.27], [2.76, 5.15, 28.71], [0.76, 6.0, 28.11], [0.89, 0.44, 28.41], [2.61, 3.12, 27.87], [0.59, 3.94, 27.18]], "relaxed_positions_A": [[2.02, 8.44, 7.29], [0.01, 5.95, 7.3], [4.03, 1.54, 7.68], [2.01, 3.46, 7.64], [0.0, 1.66, 10.32], [2.02, 7.83, 10.39], [2.01, 3.58, 10.39], [4.03, 5.43, 10.57], [2.01, 3.56, 13.17], [0.0, 1.12, 13.35], [0.0, 5.43, 13.35], [2.01, 7.31, 13.53], [4.03, 5.43, 16.11], [2.01, 3.0, 16.29], [2.01, 7.31, 16.29], [0.0, 0.56, 16.46], [2.01, 7.31, 19.04], [0.0, 4.87, 19.22], [0.0, 0.56, 19.22], [2.01, 2.44, 19.4], [0.07, 0.58, 21.99], [2.05, 6.78, 22.21], [2.12, 2.45, 22.14], [0.13, 4.34, 22.27], [2.3, 2.49, 24.92], [0.04, 0.06, 25.14], [0.31, 4.35, 25.02], [2.25, 6.2, 25.48], [2.02, 17.07, 7.29], [0.01, 14.58, 7.3], [4.03, 10.17, 7.68], [2.01, 12.09, 7.64], [0.0, 10.29, 10.32], [2.02, 16.46, 10.39], [2.01, 12.21, 10.39], [4.03, 14.06, 10.57], [2.01, 12.19, 13.17], [0.0, 9.75, 13.35], [0.0, 14.07, 13.35], [2.01, 15.94, 13.53], [4.03, 14.07, 16.11], [2.01, 11.63, 16.29], [2.01, 15.94, 16.29], [0.0, 9.19, 16.46], [2.01, 15.94, 19.04], [0.0, 13.51, 19.22], [0.0, 9.19, 19.22], [2.01, 11.07, 19.4], [3.96, 9.21, 21.99], [1.97, 15.42, 22.21], [1.91, 11.08, 22.14], [3.9, 12.97, 22.27], [1.73, 11.12, 24.92], [3.99, 8.7, 25.14], [3.72, 12.98, 25.02], [1.78, 14.83, 25.48], [3.02, 12.27, 37.55], [1.01, 13.06, 36.92], [3.01, 15.87, 36.72], [3.02, 10.26, 36.72], [1.01, 11.03, 36.15], [3.02, 9.99, 34.58], [1.01, 10.77, 33.91], [3.02, 13.58, 33.87], [1.01, 16.51, 33.89], [3.02, 0.05, 33.24], [1.07, 16.13, 31.73], [3.07, 16.95, 31.08], [3.09, 11.26, 31.0], [1.15, 14.08, 30.95], [3.16, 14.89, 30.27], [1.27, 13.77, 28.72], [3.27, 14.64, 28.12], [3.16, 9.09, 28.46], [1.42, 11.75, 27.87], [3.45, 12.58, 27.17], [1.01, 3.64, 37.55], [3.02, 4.43, 36.92], [1.0, 7.24, 36.72], [1.01, 1.62, 36.72], [3.02, 2.4, 36.15], [1.01, 1.36, 34.58], [3.02, 2.14, 33.91], [1.0, 4.94, 33.87], [3.02, 7.88, 33.89], [1.01, 8.69, 33.24], [2.96, 7.5, 31.73], [0.95, 8.32, 31.08], [0.93, 2.62, 31.0], [2.87, 5.45, 30.95], [0.86, 6.26, 30.27], [2.76, 5.14, 28.72], [0.76, 6.01, 28.12], [0.87, 0.46, 28.46], [2.6, 3.12, 27.87], [0.57, 3.95, 27.17]], "largest_force_eV_per_A": 0.07}, "run_times": ["structure search with the learned potential PET-MAD and D3 (96 atoms): 123 s on 16 vCPUs (AMD EPYC).", "r²SCAN+rVV10 potentials and edges of a bulk crystal in our DFT code (4 atoms): 8 s on 16 vCPUs (Intel Xeon).", "HSE06 band edges of a bulk crystal in our DFT code (4 atoms): 9 s on 16 vCPUs (AMD EPYC).", "r²SCAN+rVV10 relaxation of a slab in our DFT code, 3 runs (40 to 96 atoms): 32 to 164 s each on 16 vCPUs (AMD EPYC).", "r²SCAN+rVV10 single point of a slab in our DFT code, 3 runs (40 to 96 atoms): 38 to 118 s each on 16 vCPUs (AMD EPYC, Intel Xeon)."]}